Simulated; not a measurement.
{"formula": "Ba3AgPuS6", "space_group": "R-3c", "property": "Bader charges", "method": {"name": "r²SCAN+rVV10, with Bader's analysis of the density", "program": "our DFT code", "known_error": "In our tests on over 100 crystals, our DFT code's and VASP's mean charges of an element differed by 0.01 e in the median, and by about 0.3 e at most, in perchlorates, where our DFT code's match a calculation with all the electrons."}, "notes": ["A Bader charge is not an oxidation state: in a salt it's usually smaller, and in an alloy it also counts how the atoms share the space.", "Our own script averages the atoms' charges, and gives any maximum of the density on a bond between two like atoms of a non-metal or metalloid to those atoms.", "The values leave out spin–orbit coupling.", "The remaining notes are on the crystal's structure and ground state.", "A partly filled 5f shell has several states in r²SCAN, and a calculation can end in one that is up to 0.1 eV per atom above the lowest, with another gap and another ranking of the magnetic orders.", "r²SCAN puts the filled 5f levels of plutonium too high and the empty ones too low, so the real gap may be much wider than r²SCAN's.", "r²SCAN+rVV10 can choose the wrong magnetic order, or give one to a crystal that really has none."], "caution": "The crystal's structure or ground state is in some doubt; see the notes after the results.", "values": {"mean_charges_e": {"Ag": 0.47, "Ba": 1.49, "Pu": 1.9, "S": -1.14}, "mean_basin_volumes_Å3": {"Ag": 21.8, "Ba": 26.6, "Pu": 17.0, "S": 29.6}}, "structure": {"cell": {"a": 12.175, "c": 13.848}, "sites": [["Ag", "6a", 0, 0, 0.25], ["Ba", "18e", 0.3744, 0, 0.25], ["Pu", "6b", 0, 0, 0], ["S", "36f", 0.0262, 0.1844, 0.3895]], "relaxed_in": "r²SCAN+rVV10", "starting_structure": "a guess, made by putting other elements into another crystal's structure, and relaxing or resizing it with learned potentials"}, "ground_state": {"method": "r²SCAN+rVV10", "program": "our DFT code", "energy_above_hull_meV_per_atom": 41, "magnetic_order": "antiferromagnetic"}, "notes_on_the_results": {"notes": ["The remaining notes are on the crystal's structure and ground state.", "The ground state's moments on plutonium are the spins alone, without the orbital moments that spin–orbit coupling brings. The real moments on plutonium, and their order, may be quite different, or they may vanish."]}, "run_times": {"this_property": ["Our DFT code, r²SCAN+rVV10 single point with Bader charges (22 atoms, 80 k-points, spin-polarised): 54 s on 16 vCPUs (AMD EPYC)."]}}